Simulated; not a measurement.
{"series": "Thermal ALD on Al₃Ta(110) with Al(N(CH3)2)3 and then H2", "what_changes": "the metal's precursor", "about": "These values are gathered from the members' own records, and the series may have further members that aren't given here. A pair of members is compared in the methods that have both. The methods disagree on it if two put it in opposite orders, each by more than any stated margin, and it's otherwise too close to tell if one is within that margin. Signs are counted likewise. A percentage is null where the mean size is within the margin. Agreement between methods doesn't show that they're right.", "quantities": [{"quantity": "the lowest temperature at which the precursor by itself goes on depositing its metal, or a carbide, nitride, oxide or phosphide of it, in K", "methods_and_checks": ["Our own mean-field simulations of thermal ALD on one face of the film, every 25 °C from 50 to 650 °C, with rate constants from plane-wave DFT: rev-vdW-DF2's structures and vibrations, and each functional's single points. Doses are 10 Pa of the precursor for 2 s and 100 Pa of each co-reactant for 10 s. optB88-vdW is close kin to rev-vdW-DF2, and RPBE has no dispersion, which can give a molecule a false barrier to landing. The model has only the film's own surface and buries free carbon only where a quantity says so, so it can miss the decomposition that ends a real window. It assumes that by-products never return, so that an uphill cycle can run, that a dose of Si or B limits itself, and that just one layer of a compound film can react in a cycle, and mixes freely. It also assumes that H and a co-reactant's own species don't crowd the precursor's, though in DFT's layers they do. Many windows rest on that, so a note gives rev-vdW-DF2's value with shared crowding where it differs. Each cycle has its own list of steps, whose choice can change a carbon-bearing precursor's growth hundreds of times, and decide whether there is any. A full layer can jam, since a step's products need their whole size in it, which can give a false lack of growth. Growth can be very sensitive to those sizes: making one residue 7% smaller cut one cycle's a hundredfold, and giving fragments that differ only in H their own sizes, in place of one, moved some onsets by over 200 K, in several functionals alike. Growth counts as the film's where it's near its composition, the precursor doesn't go on depositing with its residues, and no one foreign solid stays favoured, with over one atom a nm² of its foreign elements on the face, through all the doses (in unlimited growth, the precursor's) of the last cycle, or of most of the last ones where they swing. One usually is after some dose, so a real film may be impure. Growth doesn't count as self-limited where a longer dose of the precursor, or of a co-reactant with Al or Zn, was found to raise the deposit steeply, to several layers. All four functionals put every checked deposition from a halide, a carbonyl or RuO4 too far uphill, by about half of its enthalpy's mean size, so a lack of growth, or etching, may be false even where they agree. This model missed our pass mark against published processes (70% of each outcome right, and temperatures within 50 K, better than guessing their median and 75% in order). So did an earlier version, whose cases guided its changes. It ran at its own doses, on flat faces, and is fitted to no case, but wasn't built blind to any. Growth counted, self-limited or not, at any temperature that the paper tried, unless one foreign solid stayed favoured. The figures are rev-vdW-DF2's. Its new cases are too few for a pass. Of 6 processes that grew the metal, it grew it in 3, but all of those are just old cases with one more dose. In 6 that grew an oxide or a nitride, it grew no metal, but nothing else either. For 7 precursors, its temperatures of decomposition were a mean 219 K from the published ones (42% of the absolute temperature; +162 K with its sign), or 120 K (23%; +40 K) if their carbon can become graphite, against 85 K for guessing their median. Many of the published ones are only upper bounds, and one is disputed. On the old cases, which are no test of the changes, it grew the metal in 19 of the 24 that did (RPBE in 4, and rev-vdW-DF2 in 2 if every adsorbate crowds every other), and wrongly in 3 of the 11 that didn't. It was off by 78 K (16%; +58 K) in 18 lowest reported temperatures of growth, against 47 K for guessing, and by 267 K (50%; +255 K) in 8 of decomposition, or 126 K (24%; +37 K) with graphite, against 86 K. Temperatures outside 50 to 650 °C count as those ends, and without graphite 9 of the 15 precursors didn't decompose below 650 °C. Most of the processes that grew the metal burn the ligands of Ru, Rh or Ir, and none confirms the model's growth from a chloride, or of a silicide or an aluminide. The model also missed our pass mark on published processes for Co, Cu, Ni, Pt, W and four nitrides, with no silicide or aluminide among them. They were listed beforehand, but the model was then changed after runs on closely related cycles, and a few weren't calculated. In rev-vdW-DF2 it grew the metal in 13 of 15 that did (7 if every adsorbate crowds every other, and 4 in RPBE), though two of those were only a Cu precursor's own decomposition. The count stayed at 13 until more of nitrogen's steps were added, which made it 14, but that came after these results had been seen, so the gain is no test. It grew the metal in just 2 of 12 more that had been set aside as poorer tests. It grew a conducting nitride in 2 of 10 that did, and only from 450 °C. Of 28 that gave an oxide, another nitride or nothing, it wrongly grew the conductor in 11 (4 with that crowding), and nothing in 14. With O₂ or O₃ as the only co-reactant, all 12 processes of Co, Cu, Ni and W really gave oxides, but it gave the metal in 7. It was off by a mean 122 K (23% of the absolute temperature; +89 K with its sign) in 11 lowest reported temperatures of growth, most of all on the nitrides, against 79 K for guessing their median. In 11 temperatures of decomposition, many only bounds and none on Cu or Ni, it was off by 264 K (51%; +264 K), or 135 K (26%; +84 K) with graphite, against 66 K. Those figures count as 650 °C the 2 that didn't grow below that, and the 7 that didn't decompose (1 with graphite)."], "members": [{"member": "Ta((CH3)3CN)(N(CH3)2)3", "note": "No temperature can be given in r²SCAN+rVV10 and RPBE. In r²SCAN+rVV10 it may lie at a temperature above 673 K whose equations couldn't be integrated. Any metal from the precursor by itself grows at this compound face's rates, though it would soon cover the face, so such growth may be false. The precursor's carbon has no sink in the model's main runs, so any that stays shuts the face, and limits the growth by assumption. A lack of deposition by the precursor alone, or a window's upper end, is therefore no sign that it's stable. In the other limit, if its carbon can also become graphite with no barrier, which may be too easy, the precursor alone first goes on depositing at 350 °C in rev-vdW-DF2. Only bare C atoms and chains become graphite, so any other fragments can jam the face, and delay that by over 100 K. Near or below the simulated amounts of N*, DFT's layers rebuild the face or react, so their saturation is unsure, and a real face may go on reacting.", "rev-vdW-DF2": 623.0, "optB88-vdW": 648.0}, {"member": "Ta(CH3)3Cl2", "note": "No temperature can be given in r²SCAN+rVV10 and RPBE. In r²SCAN+rVV10 it may lie at a temperature above 673 K whose equations couldn't be integrated. With shared crowding, 648 K. Any metal from the precursor by itself grows at this compound face's rates, though it would soon cover the face, so such growth may be false. The precursor's carbon has no sink in the model's main runs, so any that stays shuts the face, and limits the growth by assumption. A lack of deposition by the precursor alone, or a window's upper end, is therefore no sign that it's stable. In the other limit, if its carbon can also become graphite with no barrier, which may be too easy, the precursor alone first goes on depositing at 350 °C in rev-vdW-DF2. Only bare C atoms and chains become graphite, so any other fragments can jam the face, and delay that by over 100 K.", "rev-vdW-DF2": 623.0, "optB88-vdW": 623.0}, {"member": "Ta(CH3O)5", "note": "No temperature can be given in rev-vdW-DF2, r²SCAN+rVV10, optB88-vdW and RPBE. In r²SCAN+rVV10 and optB88-vdW it may lie at a temperature above 673 K whose equations couldn't be integrated. The precursor's carbon has no sink in the model's main runs, so any that stays shuts the face, and limits the growth by assumption. A lack of deposition by the precursor alone, or a window's upper end, is therefore no sign that it's stable. In the other limit, if its carbon can also become graphite with no barrier, which may be too easy, the precursor alone still stops up to 650 °C in rev-vdW-DF2. Other residues, or fragments that don't reach bare C, can still shut the face, so that is no sign of stability either. Near or below the simulated amounts of O*, DFT's layers rebuild the face or react, so their saturation is unsure, and a real face may go on reacting."}, {"member": "Ta(N(CH3)2)5", "note": "No temperature can be given in rev-vdW-DF2, r²SCAN+rVV10 and RPBE. In r²SCAN+rVV10 it may lie at a temperature above 673 K whose equations couldn't be integrated. Any metal from the precursor by itself grows at this compound face's rates, though it would soon cover the face, so such growth may be false. The precursor's carbon has no sink in the model's main runs, so any that stays shuts the face, and limits the growth by assumption. A lack of deposition by the precursor alone, or a window's upper end, is therefore no sign that it's stable. In the other limit, if its carbon can also become graphite with no barrier, which may be too easy, the precursor alone still stops up to 650 °C in rev-vdW-DF2. Other residues, or fragments that don't reach bare C, can still shut the face, so that is no sign of stability either. Near or below the simulated amounts of N*, DFT's layers rebuild the face or react, so their saturation is unsure, and a real face may go on reacting.", "optB88-vdW": 748.0}, {"member": "TaBr5", "note": "None up to 923 K in rev-vdW-DF2, r²SCAN+rVV10, optB88-vdW and RPBE. In r²SCAN+rVV10 and optB88-vdW it may lie at a temperature above 673 K whose equations couldn't be integrated. TaBr4 leaves as fast as its vapour pressure in the model allows at 125 °C in rev-vdW-DF2; 125 °C in r²SCAN+rVV10; 175 °C in optB88-vdW. That rate is an upper bound, and the pressure can be several powers of ten off, so any etching, onset or end of growth there is unsure. Near or below the simulated amounts of Br*, DFT's layers rebuild the face or react, so their saturation is unsure, and a real face may go on reacting."}, {"member": "TaCl5", "note": "None up to 923 K in rev-vdW-DF2, r²SCAN+rVV10, optB88-vdW and RPBE. In r²SCAN+rVV10 and optB88-vdW it may lie at a temperature above 673 K whose equations couldn't be integrated. TaCl4 leaves as fast as its vapour pressure in the model allows at 150 °C in optB88-vdW. That rate is an upper bound, and the pressure can be several powers of ten off, so any etching, onset or end of growth there is unsure. Near or below the simulated amounts of Cl*, DFT's layers rebuild the face or react, so their saturation is unsure, and a real face may go on reacting."}, {"member": "TaCp(CO)4", "note": "No temperature can be given in rev-vdW-DF2, r²SCAN+rVV10, optB88-vdW and RPBE. In r²SCAN+rVV10 and optB88-vdW it may lie at a temperature above 673 K whose equations couldn't be integrated. The precursor's carbon has no sink in the model's main runs, so any that stays shuts the face, and limits the growth by assumption. A lack of deposition by the precursor alone, or a window's upper end, is therefore no sign that it's stable. In the other limit, if its carbon can also become graphite with no barrier, which may be too easy, the precursor alone first goes on depositing at 550 °C in rev-vdW-DF2. Only bare C atoms and chains become graphite, so any other fragments can jam the face, and delay that by over 100 K."}, {"member": "TaF5", "note": "None up to 923 K in rev-vdW-DF2, r²SCAN+rVV10, optB88-vdW and RPBE. In r²SCAN+rVV10 and optB88-vdW it may lie at a temperature above 673 K whose equations couldn't be integrated. AlF or AlF3 leaves as fast as its vapour pressure in the model allows at 375 °C in rev-vdW-DF2; 425 to 450 and 500 °C in r²SCAN+rVV10; 425 °C in optB88-vdW. That rate is an upper bound, and the pressure can be several powers of ten off, so any etching, onset or end of growth there is unsure."}, {"member": "TaI5", "note": "None up to 923 K in rev-vdW-DF2, r²SCAN+rVV10 and optB88-vdW. In r²SCAN+rVV10 and optB88-vdW it may lie at a temperature above 673 K whose equations couldn't be integrated. Any metal from the precursor by itself grows at this compound face's rates, though it would soon cover the face, so such growth may be false. TaI4 leaves as fast as its vapour pressure in the model allows at 150 °C in rev-vdW-DF2; 125 to 150 °C in r²SCAN+rVV10; 200 to 250 °C in optB88-vdW. That rate is an upper bound, and the pressure can be several powers of ten off, so any etching, onset or end of growth there is unsure. In rev-vdW-DF2 TaI5's dose is over 10,000 times its vapour pressure at 50 °C, so it would probably just condense there. The model doesn't let it, so any growth there may be false.", "RPBE": 748.0}], "agreement": {"margin": 25.0, "all methods but RPBE": {"on_each_member's_sign": {"agree": 2, "disagree": 0}, "on_each_pair's_order": {"agree": 0, "disagree": 0, "too_close_to_tell": 1}}, "all methods": {"on_each_member's_sign": {"agree": 2, "disagree": 0}, "on_each_pair's_order": {"agree": 0, "disagree": 0, "too_close_to_tell": 1}}, "rev-vdW-DF2 against optB88-vdW": {"on_each_member's_sign": {"agree": 2, "disagree": 0}, "on_each_pair's_order": {"agree": 0, "disagree": 0, "too_close_to_tell": 1}, "mean_difference": -12.5, "mean_absolute_difference_as_percent_of_the_mean_size": 2.0, "mean_absolute_difference_in_changes_between_members_as_percent_of_their_mean_size": null}}}, {"quantity": "the lowest temperature at which one dose of the precursor by itself leaves a C atom a nm² in broken ligands, in K", "methods_and_checks": ["Our own mean-field simulations of thermal ALD on one face of the film, every 25 °C from 50 to 650 °C, with rate constants from plane-wave DFT: rev-vdW-DF2's structures and vibrations, and each functional's single points. Doses are 10 Pa of the precursor for 2 s and 100 Pa of each co-reactant for 10 s. optB88-vdW is close kin to rev-vdW-DF2, and RPBE has no dispersion, which can give a molecule a false barrier to landing. The model has only the film's own surface and buries free carbon only where a quantity says so, so it can miss the decomposition that ends a real window. It assumes that by-products never return, so that an uphill cycle can run, that a dose of Si or B limits itself, and that just one layer of a compound film can react in a cycle, and mixes freely. It also assumes that H and a co-reactant's own species don't crowd the precursor's, though in DFT's layers they do. Many windows rest on that, so a note gives rev-vdW-DF2's value with shared crowding where it differs. Each cycle has its own list of steps, whose choice can change a carbon-bearing precursor's growth hundreds of times, and decide whether there is any. A full layer can jam, since a step's products need their whole size in it, which can give a false lack of growth. Growth can be very sensitive to those sizes: making one residue 7% smaller cut one cycle's a hundredfold, and giving fragments that differ only in H their own sizes, in place of one, moved some onsets by over 200 K, in several functionals alike. Growth counts as the film's where it's near its composition, the precursor doesn't go on depositing with its residues, and no one foreign solid stays favoured, with over one atom a nm² of its foreign elements on the face, through all the doses (in unlimited growth, the precursor's) of the last cycle, or of most of the last ones where they swing. One usually is after some dose, so a real film may be impure. Growth doesn't count as self-limited where a longer dose of the precursor, or of a co-reactant with Al or Zn, was found to raise the deposit steeply, to several layers. All four functionals put every checked deposition from a halide, a carbonyl or RuO4 too far uphill, by about half of its enthalpy's mean size, so a lack of growth, or etching, may be false even where they agree. This model missed our pass mark against published processes (70% of each outcome right, and temperatures within 50 K, better than guessing their median and 75% in order). So did an earlier version, whose cases guided its changes. It ran at its own doses, on flat faces, and is fitted to no case, but wasn't built blind to any. Growth counted, self-limited or not, at any temperature that the paper tried, unless one foreign solid stayed favoured. The figures are rev-vdW-DF2's. Its new cases are too few for a pass. Of 6 processes that grew the metal, it grew it in 3, but all of those are just old cases with one more dose. In 6 that grew an oxide or a nitride, it grew no metal, but nothing else either. For 7 precursors, its temperatures of decomposition were a mean 219 K from the published ones (42% of the absolute temperature; +162 K with its sign), or 120 K (23%; +40 K) if their carbon can become graphite, against 85 K for guessing their median. Many of the published ones are only upper bounds, and one is disputed. On the old cases, which are no test of the changes, it grew the metal in 19 of the 24 that did (RPBE in 4, and rev-vdW-DF2 in 2 if every adsorbate crowds every other), and wrongly in 3 of the 11 that didn't. It was off by 78 K (16%; +58 K) in 18 lowest reported temperatures of growth, against 47 K for guessing, and by 267 K (50%; +255 K) in 8 of decomposition, or 126 K (24%; +37 K) with graphite, against 86 K. Temperatures outside 50 to 650 °C count as those ends, and without graphite 9 of the 15 precursors didn't decompose below 650 °C. Most of the processes that grew the metal burn the ligands of Ru, Rh or Ir, and none confirms the model's growth from a chloride, or of a silicide or an aluminide. The model also missed our pass mark on published processes for Co, Cu, Ni, Pt, W and four nitrides, with no silicide or aluminide among them. They were listed beforehand, but the model was then changed after runs on closely related cycles, and a few weren't calculated. In rev-vdW-DF2 it grew the metal in 13 of 15 that did (7 if every adsorbate crowds every other, and 4 in RPBE), though two of those were only a Cu precursor's own decomposition. The count stayed at 13 until more of nitrogen's steps were added, which made it 14, but that came after these results had been seen, so the gain is no test. It grew the metal in just 2 of 12 more that had been set aside as poorer tests. It grew a conducting nitride in 2 of 10 that did, and only from 450 °C. Of 28 that gave an oxide, another nitride or nothing, it wrongly grew the conductor in 11 (4 with that crowding), and nothing in 14. With O₂ or O₃ as the only co-reactant, all 12 processes of Co, Cu, Ni and W really gave oxides, but it gave the metal in 7. It was off by a mean 122 K (23% of the absolute temperature; +89 K with its sign) in 11 lowest reported temperatures of growth, most of all on the nitrides, against 79 K for guessing their median. In 11 temperatures of decomposition, many only bounds and none on Cu or Ni, it was off by 264 K (51%; +264 K), or 135 K (26%; +84 K) with graphite, against 66 K. Those figures count as 650 °C the 2 that didn't grow below that, and the 7 that didn't decompose (1 with graphite)."], "members": [{"member": "Ta((CH3)3CN)(N(CH3)2)3", "note": "None up to 923 K in RPBE. Any metal from the precursor by itself grows at this compound face's rates, though it would soon cover the face, so such growth may be false. The precursor's carbon has no sink in the model's main runs, so any that stays shuts the face, and limits the growth by assumption. A lack of deposition by the precursor alone, or a window's upper end, is therefore no sign that it's stable. In the other limit, if its carbon can also become graphite with no barrier, which may be too easy, the precursor alone first goes on depositing at 350 °C in rev-vdW-DF2. Only bare C atoms and chains become graphite, so any other fragments can jam the face, and delay that by over 100 K. Near or below the simulated amounts of N*, DFT's layers rebuild the face or react, so their saturation is unsure, and a real face may go on reacting.", "rev-vdW-DF2": 748.0, "optB88-vdW": 798.0}, {"member": "Ta(CH3)3Cl2", "note": "None up to 923 K in rev-vdW-DF2, r²SCAN+rVV10 and RPBE. In r²SCAN+rVV10 it may lie at a temperature above 673 K whose equations couldn't be integrated. Any metal from the precursor by itself grows at this compound face's rates, though it would soon cover the face, so such growth may be false. The precursor's carbon has no sink in the model's main runs, so any that stays shuts the face, and limits the growth by assumption. A lack of deposition by the precursor alone, or a window's upper end, is therefore no sign that it's stable. In the other limit, if its carbon can also become graphite with no barrier, which may be too easy, the precursor alone first goes on depositing at 350 °C in rev-vdW-DF2. Only bare C atoms and chains become graphite, so any other fragments can jam the face, and delay that by over 100 K."}, {"member": "Ta(CH3O)5", "note": "None up to 923 K in rev-vdW-DF2, r²SCAN+rVV10 and RPBE. In r²SCAN+rVV10 it may lie at a temperature above 673 K whose equations couldn't be integrated. The precursor's carbon has no sink in the model's main runs, so any that stays shuts the face, and limits the growth by assumption. A lack of deposition by the precursor alone, or a window's upper end, is therefore no sign that it's stable. In the other limit, if its carbon can also become graphite with no barrier, which may be too easy, the precursor alone still stops up to 650 °C in rev-vdW-DF2. Other residues, or fragments that don't reach bare C, can still shut the face, so that is no sign of stability either. Near or below the simulated amounts of O*, DFT's layers rebuild the face or react, so their saturation is unsure, and a real face may go on reacting.", "optB88-vdW": 548.0}, {"member": "Ta(N(CH3)2)5", "note": "None up to 923 K in rev-vdW-DF2 and RPBE. Any metal from the precursor by itself grows at this compound face's rates, though it would soon cover the face, so such growth may be false. The precursor's carbon has no sink in the model's main runs, so any that stays shuts the face, and limits the growth by assumption. A lack of deposition by the precursor alone, or a window's upper end, is therefore no sign that it's stable. In the other limit, if its carbon can also become graphite with no barrier, which may be too easy, the precursor alone still stops up to 650 °C in rev-vdW-DF2. Other residues, or fragments that don't reach bare C, can still shut the face, so that is no sign of stability either. Near or below the simulated amounts of N*, DFT's layers rebuild the face or react, so their saturation is unsure, and a real face may go on reacting.", "optB88-vdW": 473.0}, {"member": "TaCp(CO)4", "note": "None up to 923 K in RPBE. The precursor's carbon has no sink in the model's main runs, so any that stays shuts the face, and limits the growth by assumption. A lack of deposition by the precursor alone, or a window's upper end, is therefore no sign that it's stable. In the other limit, if its carbon can also become graphite with no barrier, which may be too easy, the precursor alone first goes on depositing at 550 °C in rev-vdW-DF2. Only bare C atoms and chains become graphite, so any other fragments can jam the face, and delay that by over 100 K.", "rev-vdW-DF2": 623.0, "optB88-vdW": 623.0}]}, {"quantity": "the lowest temperature at which the precursor by itself goes on depositing if its carbon can also become graphite with no barrier, in K", "methods_and_checks": ["Our own mean-field simulations of thermal ALD on one face of the film, every 25 °C from 50 to 650 °C, with rate constants from plane-wave DFT: rev-vdW-DF2's structures and vibrations, and each functional's single points. Doses are 10 Pa of the precursor for 2 s and 100 Pa of each co-reactant for 10 s. optB88-vdW is close kin to rev-vdW-DF2, and RPBE has no dispersion, which can give a molecule a false barrier to landing. The model has only the film's own surface and buries free carbon only where a quantity says so, so it can miss the decomposition that ends a real window. It assumes that by-products never return, so that an uphill cycle can run, that a dose of Si or B limits itself, and that just one layer of a compound film can react in a cycle, and mixes freely. It also assumes that H and a co-reactant's own species don't crowd the precursor's, though in DFT's layers they do. Many windows rest on that, so a note gives rev-vdW-DF2's value with shared crowding where it differs. Each cycle has its own list of steps, whose choice can change a carbon-bearing precursor's growth hundreds of times, and decide whether there is any. A full layer can jam, since a step's products need their whole size in it, which can give a false lack of growth. Growth can be very sensitive to those sizes: making one residue 7% smaller cut one cycle's a hundredfold, and giving fragments that differ only in H their own sizes, in place of one, moved some onsets by over 200 K, in several functionals alike. Growth counts as the film's where it's near its composition, the precursor doesn't go on depositing with its residues, and no one foreign solid stays favoured, with over one atom a nm² of its foreign elements on the face, through all the doses (in unlimited growth, the precursor's) of the last cycle, or of most of the last ones where they swing. One usually is after some dose, so a real film may be impure. Growth doesn't count as self-limited where a longer dose of the precursor, or of a co-reactant with Al or Zn, was found to raise the deposit steeply, to several layers. All four functionals put every checked deposition from a halide, a carbonyl or RuO4 too far uphill, by about half of its enthalpy's mean size, so a lack of growth, or etching, may be false even where they agree. This model missed our pass mark against published processes (70% of each outcome right, and temperatures within 50 K, better than guessing their median and 75% in order). So did an earlier version, whose cases guided its changes. It ran at its own doses, on flat faces, and is fitted to no case, but wasn't built blind to any. Growth counted, self-limited or not, at any temperature that the paper tried, unless one foreign solid stayed favoured. The figures are rev-vdW-DF2's. Its new cases are too few for a pass. Of 6 processes that grew the metal, it grew it in 3, but all of those are just old cases with one more dose. In 6 that grew an oxide or a nitride, it grew no metal, but nothing else either. For 7 precursors, its temperatures of decomposition were a mean 219 K from the published ones (42% of the absolute temperature; +162 K with its sign), or 120 K (23%; +40 K) if their carbon can become graphite, against 85 K for guessing their median. Many of the published ones are only upper bounds, and one is disputed. On the old cases, which are no test of the changes, it grew the metal in 19 of the 24 that did (RPBE in 4, and rev-vdW-DF2 in 2 if every adsorbate crowds every other), and wrongly in 3 of the 11 that didn't. It was off by 78 K (16%; +58 K) in 18 lowest reported temperatures of growth, against 47 K for guessing, and by 267 K (50%; +255 K) in 8 of decomposition, or 126 K (24%; +37 K) with graphite, against 86 K. Temperatures outside 50 to 650 °C count as those ends, and without graphite 9 of the 15 precursors didn't decompose below 650 °C. Most of the processes that grew the metal burn the ligands of Ru, Rh or Ir, and none confirms the model's growth from a chloride, or of a silicide or an aluminide. The model also missed our pass mark on published processes for Co, Cu, Ni, Pt, W and four nitrides, with no silicide or aluminide among them. They were listed beforehand, but the model was then changed after runs on closely related cycles, and a few weren't calculated. In rev-vdW-DF2 it grew the metal in 13 of 15 that did (7 if every adsorbate crowds every other, and 4 in RPBE), though two of those were only a Cu precursor's own decomposition. The count stayed at 13 until more of nitrogen's steps were added, which made it 14, but that came after these results had been seen, so the gain is no test. It grew the metal in just 2 of 12 more that had been set aside as poorer tests. It grew a conducting nitride in 2 of 10 that did, and only from 450 °C. Of 28 that gave an oxide, another nitride or nothing, it wrongly grew the conductor in 11 (4 with that crowding), and nothing in 14. With O₂ or O₃ as the only co-reactant, all 12 processes of Co, Cu, Ni and W really gave oxides, but it gave the metal in 7. It was off by a mean 122 K (23% of the absolute temperature; +89 K with its sign) in 11 lowest reported temperatures of growth, most of all on the nitrides, against 79 K for guessing their median. In 11 temperatures of decomposition, many only bounds and none on Cu or Ni, it was off by 264 K (51%; +264 K), or 135 K (26%; +84 K) with graphite, against 66 K. Those figures count as 650 °C the 2 that didn't grow below that, and the 7 that didn't decompose (1 with graphite)."], "members": [{"member": "Ta((CH3)3CN)(N(CH3)2)3", "note": "No temperature can be given in RPBE. Any metal from the precursor by itself grows at this compound face's rates, though it would soon cover the face, so such growth may be false. The precursor's carbon has no sink in the model's main runs, so any that stays shuts the face, and limits the growth by assumption. A lack of deposition by the precursor alone, or a window's upper end, is therefore no sign that it's stable. In the other limit, if its carbon can also become graphite with no barrier, which may be too easy, the precursor alone first goes on depositing at 350 °C in rev-vdW-DF2. Only bare C atoms and chains become graphite, so any other fragments can jam the face, and delay that by over 100 K. Near or below the simulated amounts of N*, DFT's layers rebuild the face or react, so their saturation is unsure, and a real face may go on reacting.", "rev-vdW-DF2": 623.0, "r²SCAN+rVV10": 648.0, "optB88-vdW": 648.0}, {"member": "Ta(CH3)3Cl2", "note": "No temperature can be given in r²SCAN+rVV10 and RPBE. In r²SCAN+rVV10 it may lie at a temperature above 673 K whose equations couldn't be integrated. Any metal from the precursor by itself grows at this compound face's rates, though it would soon cover the face, so such growth may be false. The precursor's carbon has no sink in the model's main runs, so any that stays shuts the face, and limits the growth by assumption. A lack of deposition by the precursor alone, or a window's upper end, is therefore no sign that it's stable. In the other limit, if its carbon can also become graphite with no barrier, which may be too easy, the precursor alone first goes on depositing at 350 °C in rev-vdW-DF2. Only bare C atoms and chains become graphite, so any other fragments can jam the face, and delay that by over 100 K.", "rev-vdW-DF2": 623.0, "optB88-vdW": 623.0}, {"member": "Ta(CH3O)5", "note": "No temperature can be given in rev-vdW-DF2, r²SCAN+rVV10, optB88-vdW and RPBE. In r²SCAN+rVV10 and optB88-vdW it may lie at a temperature above 673 K whose equations couldn't be integrated. The precursor's carbon has no sink in the model's main runs, so any that stays shuts the face, and limits the growth by assumption. A lack of deposition by the precursor alone, or a window's upper end, is therefore no sign that it's stable. In the other limit, if its carbon can also become graphite with no barrier, which may be too easy, the precursor alone still stops up to 650 °C in rev-vdW-DF2. Other residues, or fragments that don't reach bare C, can still shut the face, so that is no sign of stability either. Near or below the simulated amounts of O*, DFT's layers rebuild the face or react, so their saturation is unsure, and a real face may go on reacting."}, {"member": "Ta(N(CH3)2)5", "note": "No temperature can be given in rev-vdW-DF2, r²SCAN+rVV10 and RPBE. In r²SCAN+rVV10 it may lie at a temperature above 673 K whose equations couldn't be integrated. Any metal from the precursor by itself grows at this compound face's rates, though it would soon cover the face, so such growth may be false. The precursor's carbon has no sink in the model's main runs, so any that stays shuts the face, and limits the growth by assumption. A lack of deposition by the precursor alone, or a window's upper end, is therefore no sign that it's stable. In the other limit, if its carbon can also become graphite with no barrier, which may be too easy, the precursor alone still stops up to 650 °C in rev-vdW-DF2. Other residues, or fragments that don't reach bare C, can still shut the face, so that is no sign of stability either. Near or below the simulated amounts of N*, DFT's layers rebuild the face or react, so their saturation is unsure, and a real face may go on reacting.", "optB88-vdW": 748.0}, {"member": "TaCp(CO)4", "note": "No temperature can be given in r²SCAN+rVV10 and RPBE. In r²SCAN+rVV10 it may lie at a temperature above 673 K whose equations couldn't be integrated. With shared crowding, 848 K. The precursor's carbon has no sink in the model's main runs, so any that stays shuts the face, and limits the growth by assumption. A lack of deposition by the precursor alone, or a window's upper end, is therefore no sign that it's stable. In the other limit, if its carbon can also become graphite with no barrier, which may be too easy, the precursor alone first goes on depositing at 550 °C in rev-vdW-DF2. Only bare C atoms and chains become graphite, so any other fragments can jam the face, and delay that by over 100 K.", "rev-vdW-DF2": 823.0, "optB88-vdW": 798.0}], "agreement": {"margin": 25.0, "all methods": {"on_each_member's_sign": {"agree": 3, "disagree": 0}, "on_each_pair's_order": {"agree": 2, "disagree": 0, "too_close_to_tell": 1}}, "rev-vdW-DF2 against optB88-vdW": {"on_each_member's_sign": {"agree": 3, "disagree": 0}, "on_each_pair's_order": {"agree": 2, "disagree": 0, "too_close_to_tell": 1}, "mean_difference": 0.0, "mean_absolute_difference_as_percent_of_the_mean_size": 2.4, "mean_absolute_difference_in_changes_between_members_as_percent_of_their_mean_size": 28.6}}}, {"quantity": "the width of the film's window of self-limited growth up to 400 °C, in K (25 for each temperature in it)", "methods_and_checks": ["Our own mean-field simulations of thermal ALD on one face of the film, every 25 °C from 50 to 650 °C, with rate constants from plane-wave DFT: rev-vdW-DF2's structures and vibrations, and each functional's single points. Doses are 10 Pa of the precursor for 2 s and 100 Pa of each co-reactant for 10 s. optB88-vdW is close kin to rev-vdW-DF2, and RPBE has no dispersion, which can give a molecule a false barrier to landing. The model has only the film's own surface and buries free carbon only where a quantity says so, so it can miss the decomposition that ends a real window. It assumes that by-products never return, so that an uphill cycle can run, that a dose of Si or B limits itself, and that just one layer of a compound film can react in a cycle, and mixes freely. It also assumes that H and a co-reactant's own species don't crowd the precursor's, though in DFT's layers they do. Many windows rest on that, so a note gives rev-vdW-DF2's value with shared crowding where it differs. Each cycle has its own list of steps, whose choice can change a carbon-bearing precursor's growth hundreds of times, and decide whether there is any. A full layer can jam, since a step's products need their whole size in it, which can give a false lack of growth. Growth can be very sensitive to those sizes: making one residue 7% smaller cut one cycle's a hundredfold, and giving fragments that differ only in H their own sizes, in place of one, moved some onsets by over 200 K, in several functionals alike. Growth counts as the film's where it's near its composition, the precursor doesn't go on depositing with its residues, and no one foreign solid stays favoured, with over one atom a nm² of its foreign elements on the face, through all the doses (in unlimited growth, the precursor's) of the last cycle, or of most of the last ones where they swing. One usually is after some dose, so a real film may be impure. Growth doesn't count as self-limited where a longer dose of the precursor, or of a co-reactant with Al or Zn, was found to raise the deposit steeply, to several layers. All four functionals put every checked deposition from a halide, a carbonyl or RuO4 too far uphill, by about half of its enthalpy's mean size, so a lack of growth, or etching, may be false even where they agree. This model missed our pass mark against published processes (70% of each outcome right, and temperatures within 50 K, better than guessing their median and 75% in order). So did an earlier version, whose cases guided its changes. It ran at its own doses, on flat faces, and is fitted to no case, but wasn't built blind to any. Growth counted, self-limited or not, at any temperature that the paper tried, unless one foreign solid stayed favoured. The figures are rev-vdW-DF2's. Its new cases are too few for a pass. Of 6 processes that grew the metal, it grew it in 3, but all of those are just old cases with one more dose. In 6 that grew an oxide or a nitride, it grew no metal, but nothing else either. For 7 precursors, its temperatures of decomposition were a mean 219 K from the published ones (42% of the absolute temperature; +162 K with its sign), or 120 K (23%; +40 K) if their carbon can become graphite, against 85 K for guessing their median. Many of the published ones are only upper bounds, and one is disputed. On the old cases, which are no test of the changes, it grew the metal in 19 of the 24 that did (RPBE in 4, and rev-vdW-DF2 in 2 if every adsorbate crowds every other), and wrongly in 3 of the 11 that didn't. It was off by 78 K (16%; +58 K) in 18 lowest reported temperatures of growth, against 47 K for guessing, and by 267 K (50%; +255 K) in 8 of decomposition, or 126 K (24%; +37 K) with graphite, against 86 K. Temperatures outside 50 to 650 °C count as those ends, and without graphite 9 of the 15 precursors didn't decompose below 650 °C. Most of the processes that grew the metal burn the ligands of Ru, Rh or Ir, and none confirms the model's growth from a chloride, or of a silicide or an aluminide. The model also missed our pass mark on published processes for Co, Cu, Ni, Pt, W and four nitrides, with no silicide or aluminide among them. They were listed beforehand, but the model was then changed after runs on closely related cycles, and a few weren't calculated. In rev-vdW-DF2 it grew the metal in 13 of 15 that did (7 if every adsorbate crowds every other, and 4 in RPBE), though two of those were only a Cu precursor's own decomposition. The count stayed at 13 until more of nitrogen's steps were added, which made it 14, but that came after these results had been seen, so the gain is no test. It grew the metal in just 2 of 12 more that had been set aside as poorer tests. It grew a conducting nitride in 2 of 10 that did, and only from 450 °C. Of 28 that gave an oxide, another nitride or nothing, it wrongly grew the conductor in 11 (4 with that crowding), and nothing in 14. With O₂ or O₃ as the only co-reactant, all 12 processes of Co, Cu, Ni and W really gave oxides, but it gave the metal in 7. It was off by a mean 122 K (23% of the absolute temperature; +89 K with its sign) in 11 lowest reported temperatures of growth, most of all on the nitrides, against 79 K for guessing their median. In 11 temperatures of decomposition, many only bounds and none on Cu or Ni, it was off by 264 K (51%; +264 K), or 135 K (26%; +84 K) with graphite, against 66 K. Those figures count as 650 °C the 2 that didn't grow below that, and the 7 that didn't decompose (1 with graphite)."], "members": [{"member": "Ta((CH3)3CN)(N(CH3)2)3", "note": "Any metal from the precursor by itself grows at this compound face's rates, though it would soon cover the face, so such growth may be false. The precursor's carbon has no sink in the model's main runs, so any that stays shuts the face, and limits the growth by assumption. A lack of deposition by the precursor alone, or a window's upper end, is therefore no sign that it's stable. In the other limit, if its carbon can also become graphite with no barrier, which may be too easy, the precursor alone first goes on depositing at 350 °C in rev-vdW-DF2. Only bare C atoms and chains become graphite, so any other fragments can jam the face, and delay that by over 100 K. At 325 °C in r²SCAN+rVV10 the cycles don't settle, but swing, and their mean is given. Such swings need the model's uniform layer, and may not be real. Near or below the simulated amounts of N*, DFT's layers rebuild the face or react, so their saturation is unsure, and a real face may go on reacting.", "rev-vdW-DF2": 0.0, "r²SCAN+rVV10": 0.0, "optB88-vdW": 0.0, "RPBE": 0.0}, {"member": "Ta(CH3)3Cl2", "note": "Any metal from the precursor by itself grows at this compound face's rates, though it would soon cover the face, so such growth may be false. The precursor's carbon has no sink in the model's main runs, so any that stays shuts the face, and limits the growth by assumption. A lack of deposition by the precursor alone, or a window's upper end, is therefore no sign that it's stable. In the other limit, if its carbon can also become graphite with no barrier, which may be too easy, the precursor alone first goes on depositing at 350 °C in rev-vdW-DF2. Only bare C atoms and chains become graphite, so any other fragments can jam the face, and delay that by over 100 K. No calculated solid limits how fast AlHCl2 can leave, so that volatility is assumed. Near or below the simulated amounts of N*, DFT's layers rebuild the face or react, so their saturation is unsure, and a real face may go on reacting.", "rev-vdW-DF2": 0.0, "r²SCAN+rVV10": 0.0, "optB88-vdW": 0.0, "RPBE": 0.0}, {"member": "Ta(CH3O)5", "note": "The precursor's carbon has no sink in the model's main runs, so any that stays shuts the face, and limits the growth by assumption. A lack of deposition by the precursor alone, or a window's upper end, is therefore no sign that it's stable. In the other limit, if its carbon can also become graphite with no barrier, which may be too easy, the precursor alone still stops up to 650 °C in rev-vdW-DF2. Other residues, or fragments that don't reach bare C, can still shut the face, so that is no sign of stability either. Near or below the simulated amounts of N* and O*, DFT's layers rebuild the face or react, so their saturation is unsure, and a real face may go on reacting.", "rev-vdW-DF2": 0.0, "r²SCAN+rVV10": 0.0, "optB88-vdW": 0.0, "RPBE": 0.0}, {"member": "Ta(N(CH3)2)5", "note": "Any metal from the precursor by itself grows at this compound face's rates, though it would soon cover the face, so such growth may be false. The precursor's carbon has no sink in the model's main runs, so any that stays shuts the face, and limits the growth by assumption. A lack of deposition by the precursor alone, or a window's upper end, is therefore no sign that it's stable. In the other limit, if its carbon can also become graphite with no barrier, which may be too easy, the precursor alone still stops up to 650 °C in rev-vdW-DF2. Other residues, or fragments that don't reach bare C, can still shut the face, so that is no sign of stability either. Growth counts as self-limited at 425 °C in optB88-vdW, but may not be saturated, since at up to 100 K less the deposit rises steeply with a longer dose. Near or below the simulated amounts of N*, DFT's layers rebuild the face or react, so their saturation is unsure, and a real face may go on reacting.", "rev-vdW-DF2": 0.0, "r²SCAN+rVV10": 0.0, "optB88-vdW": 0.0, "RPBE": 0.0}, {"member": "TaBr5", "note": "With shared crowding, 25 K. TaBr4 leaves as fast as its vapour pressure in the model allows at 125 to 150 °C in rev-vdW-DF2; 125 to 150 °C in r²SCAN+rVV10; 175 to 200 °C in optB88-vdW. That rate is an upper bound, and the pressure can be several powers of ten off, so any etching, onset or end of growth there is unsure. In rev-vdW-DF2 at 300 to 400 °C a dose converts or removes nearly all of the main solid in the one layer within reach, so with a deeper reach it might go on. Near or below the simulated amounts of Br* and N*, DFT's layers rebuild the face or react, so their saturation is unsure, and a real face may go on reacting.", "rev-vdW-DF2": 0.0, "r²SCAN+rVV10": 0.0, "optB88-vdW": 0.0, "RPBE": 0.0}, {"member": "TaCl5", "note": "TaCl4 leaves as fast as its vapour pressure in the model allows at 125 °C in rev-vdW-DF2; 125 °C in r²SCAN+rVV10; 150 to 175 °C in optB88-vdW. That rate is an upper bound, and the pressure can be several powers of ten off, so any etching, onset or end of growth there is unsure. In rev-vdW-DF2 at 300 to 400 °C a dose converts or removes nearly all of the main solid in the one layer within reach, so with a deeper reach it might go on. Near or below the simulated amounts of Cl* and N*, DFT's layers rebuild the face or react, so their saturation is unsure, and a real face may go on reacting.", "rev-vdW-DF2": 0.0, "r²SCAN+rVV10": 0.0, "optB88-vdW": 0.0, "RPBE": 0.0}, {"member": "TaCp(CO)4", "note": "The precursor's carbon has no sink in the model's main runs, so any that stays shuts the face, and limits the growth by assumption. A lack of deposition by the precursor alone, or a window's upper end, is therefore no sign that it's stable. In the other limit, if its carbon can also become graphite with no barrier, which may be too easy, the precursor alone first goes on depositing at 550 °C in rev-vdW-DF2. Only bare C atoms and chains become graphite, so any other fragments can jam the face, and delay that by over 100 K.", "rev-vdW-DF2": 0.0, "r²SCAN+rVV10": 0.0, "optB88-vdW": 0.0, "RPBE": 0.0}, {"member": "TaF5", "note": "No calculated solid limits how fast AlHF2 can leave, so that volatility is assumed. AlF or AlF3 or TaF4 leaves as fast as its vapour pressure in the model allows at 300 to 450 °C in rev-vdW-DF2; 325 and 425 to 525 °C in r²SCAN+rVV10; 275 to 375 and 425 to 525 °C in optB88-vdW. That rate is an upper bound, and the pressure can be several powers of ten off, so any etching, onset or end of growth there is unsure. At 300 °C in rev-vdW-DF2; 300 and 350 to 400 °C in r²SCAN+rVV10 the cycles don't settle, but swing, and their mean is given. Such swings need the model's uniform layer, and may not be real. Whether the film grows up to 400 °C in rev-vdW-DF2 is reversed if a metal atom can join or leave the film with one halogen, as at a kink. In rev-vdW-DF2 at 275 and 375 to 400 °C a dose converts or removes nearly all of the main solid in the one layer within reach, so with a deeper reach it might go on. Near or below the simulated amounts of N*, DFT's layers rebuild the face or react, so their saturation is unsure, and a real face may go on reacting.", "rev-vdW-DF2": 0.0, "r²SCAN+rVV10": 0.0, "optB88-vdW": 0.0, "RPBE": 0.0}, {"member": "TaI5", "note": "Any metal from the precursor by itself grows at this compound face's rates, though it would soon cover the face, so such growth may be false. TaI4 leaves as fast as its vapour pressure in the model allows at 150 to 175 °C in rev-vdW-DF2; 125 to 175 °C in r²SCAN+rVV10; 175 to 250 °C in optB88-vdW. That rate is an upper bound, and the pressure can be several powers of ten off, so any etching, onset or end of growth there is unsure. In rev-vdW-DF2 TaI5's dose is over 10,000 times its vapour pressure at 50 °C, so it would probably just condense there. The model doesn't let it, so any growth there may be false. In rev-vdW-DF2 at 275 to 400 °C a dose converts or removes nearly all of the main solid in the one layer within reach, so with a deeper reach it might go on. Near or below the simulated amounts of N*, DFT's layers rebuild the face or react, so their saturation is unsure, and a real face may go on reacting.", "rev-vdW-DF2": 0.0, "r²SCAN+rVV10": 0.0, "optB88-vdW": 0.0, "RPBE": 0.0}], "agreement": {"margin": 25.0, "all methods but RPBE": {"on_each_member's_sign": {"agree": 0, "disagree": 0, "too_close_to_tell": 9}, "on_each_pair's_order": {"agree": 0, "disagree": 0, "too_close_to_tell": 36}}, "all methods": {"on_each_member's_sign": {"agree": 0, "disagree": 0, "too_close_to_tell": 9}, "on_each_pair's_order": {"agree": 0, "disagree": 0, "too_close_to_tell": 36}}, "r²SCAN+rVV10 against rev-vdW-DF2": {"on_each_member's_sign": {"agree": 0, "disagree": 0, "too_close_to_tell": 9}, "on_each_pair's_order": {"agree": 0, "disagree": 0, "too_close_to_tell": 36}, "mean_difference": 0.0, "mean_absolute_difference_as_percent_of_the_mean_size": null, "mean_absolute_difference_in_changes_between_members_as_percent_of_their_mean_size": null}, "optB88-vdW against rev-vdW-DF2": {"on_each_member's_sign": {"agree": 0, "disagree": 0, "too_close_to_tell": 9}, "on_each_pair's_order": {"agree": 0, "disagree": 0, "too_close_to_tell": 36}, "mean_difference": 0.0, "mean_absolute_difference_as_percent_of_the_mean_size": null, "mean_absolute_difference_in_changes_between_members_as_percent_of_their_mean_size": null}, "RPBE against rev-vdW-DF2": {"on_each_member's_sign": {"agree": 0, "disagree": 0, "too_close_to_tell": 9}, "on_each_pair's_order": {"agree": 0, "disagree": 0, "too_close_to_tell": 36}, "mean_difference": 0.0, "mean_absolute_difference_as_percent_of_the_mean_size": null, "mean_absolute_difference_in_changes_between_members_as_percent_of_their_mean_size": null}}}]}